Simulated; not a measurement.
{"material": "Cmc2₁ WP₂(111) on P2₁/c Ba₃As₁₄(010)", "family": "metals on semiconductors and insulators", "design": {"substrate": "Ba3As14", "film": "WP2", "fit": 1}, "method": "One abrupt interface between two stoichiometric slabs in vacuum, at 0 K, with the film strained to the substrate. Indices are on the axes of each space group's standard setting. Each crystal was relaxed beforehand in r²SCAN+rVV10 in VASP. The learned potential PET-MAD ranked its faces and endings, and with D3 chose the arrangement, and but for magnetic metals and some other magnets set the film's thinning and inner displacements and each slab's far face, which DFT holds as they are. r²SCAN+rVV10 in our DFT code (PAW, 480 eV, dipole correction) relaxed up to 6 Å on each side of the interface, and the same atoms of each slab alone, for up to three pairs of endings. The values are those of the pair with the highest work of separation less the cost of its two cuts, which is the potential's less what the bare slabs gain in DFT. Band edges are those of the unstrained bulk crystals in HSE06, plus any spin–orbit shift from r²SCAN in VASP, lined up by the atoms' potentials in each slab's middle, and followed to the interface along any field there.", "check_against_measurements": {"summary": "The barriers were compared with published measurements on 249 pairs, whatever face was measured and with a pair's two barriers related by its measured gap, and were 0.45 eV off for electrons and 0.53 for holes (root mean square), with the largest misses on wide gaps. Their differences between two substrates under one metal beat predicting none, though for electrons only narrowly without the gaps of over 5 eV, but those between two metals on one substrate didn't: they were 0.44 eV off against 0.38, though 70% of those measured at 0.2 eV or more had the right sign. The works were compared with those of 62 pairs, mostly from liquid drops on ceramics or glass and then raised by 28% (the median by which the solid metals' calculated surface energies exceed their liquids' measured surface tensions), and were 0.76 J/m² too high on average, most of all on nitrides, SiC and diamond, and their differences were worse than predicting none (1.04 against 0.54 J/m²). The dipole is unchecked. Where two metals' barriers were calculated to differ by 0.65 eV or more, the measured difference was typically a third of that, so a ranking of metals is the calculation's, and may not hold in real contacts. The 25 electron barriers that were calculated at 0.6 eV or less, with 1.5 eV or more for holes, were 0.5 eV too low on average. About a fifth of the library was added after this comparison: most of its magnets, ordered alloys and semimetals, every crystal of over 24 atoms, and those with Pr, Nd or a noble gas. Eleven electron barriers with those metals, seven of them Cr's, were then 0.77 eV off, or 0.43 without Cr on BN, which was 2.2 eV too low. Three more were stopped unfinished.", "properties": {"electron barrier": {"bar": "missed, with an error in a change of substrate of 0.63 eV, against a bar of 0.40 and 1.31 for predicting no change", "least_change_taken_as_resolved": "0.65 eV"}, "hole barrier": {"bar": "missed, with an error in a change of substrate of 0.80 eV, against a bar of 0.40 and 1.71 for predicting no change", "least_change_taken_as_resolved": "0.8 eV"}}, "failed": {"a barrier's change between two metals on one substrate": "an error of 0.44 eV, against a bar of 0.40 and 0.38 for predicting no change", "work of separation": "an error in a change of 1.04 J/m², against a bar of 0.45 and 0.54 for predicting no change"}}, "known_limit": "Against measurements of liquid metals on crystals with a gap, this method's works of separation did worse than predicting no change. They are those of ideal, clean faces, and can be many times the measured ones, above all on diamond, SiC and nitrides.", "warnings": ["Only those faces of Ba₃As₁₄ that have small cells were tried, so it may have one of lower energy.", "Nothing tests how far the two crystals would react in time, or whether this interface could be grown. Other faces, endings or oxygen contents can give very different values."], "caution": "Some of these results are doubtful; see the notes after them.", "substrate": {"formula": "Ba3As14", "space_group": "P2_1/c", "lattice_lengths_A": [6.878, 13.681, 12.175], "face": "(010)", "cells_in_the_ending": 1, "outer_planes_before_relaxing": "As, As at 0.8 Å, As at 1.3 Å, BaAs at 1.8 Å (the cut goes through a plane of As₂, and leaves it partly filled, with As)", "on_the_relaxed_bare_face": "each element's outermost atom lies at a depth of 0.0 Å for As and 2.1 Å for Ba", "hse06_gap_eV": 1.76, "r2scan_rvv10_gap_without_spin_orbit_coupling_eV": 1.4, "spin_orbit_coupling_included": true, "bare_ionisation_energy_eV": 5.53, "bare_electron_affinity_eV": 3.77}, "film": {"formula": "WP2", "space_group": "Cmc2_1", "lattice_lengths_A": [3.172, 11.144, 4.972], "face": "(111)", "cells_in_the_ending": 1, "outer_planes_before_relaxing": "P, W at 0.4 Å, WP₂ at 1.1 Å, P at 1.4 Å", "on_the_relaxed_bare_face": "each element's outermost atom lies at a depth of 0.0 Å for P and 0.6 Å for W", "note": "The lattice lengths are the unstrained crystal's, and the bare levels the strained film's.", "bare_work_function_eV": 4.66}, "fit": "4 cells of WP₂(111) on 2 of Ba₃As₁₄(010), with [10-1] along [001], in 138.5 Å² and 256 atoms; the film is strained by +3.3% and −0.8% in the plane and −0.3% along its normal", "values": {"electron_barrier_eV": 0.79, "hole_barrier_eV": 0.97, "work_of_separation_J_per_m2": 1.0, "shortest_distance_across_A": 2.29, "interface_dipole_eV": 0.1}, "standard_errors": {}, "definitions": {"electron_barrier_eV": "The substrate's conduction edge less the Fermi level.", "hole_barrier_eV": "The Fermi level less the substrate's valence edge.", "work_of_separation_J_per_m2": "The energy to part the interface into two relaxed slabs, with the film still strained.", "shortest_distance_across_A": "The shortest distance between an atom of the substrate and one of the film.", "interface_dipole_eV": "How far joining raises the film's levels against the substrate's, from where a common vacuum level puts them."}, "search": ["the learned potential PET-MAD, with D3's dispersion, relaxed 32 placings, and has a work of separation of 1.14 J/m² for this one", "Ba₃As₁₄ ends, before relaxing and in one cell of its face, in As, As at 0.8 Å, As at 1.3 Å, BaAs at 1.8 Å (the cut goes through a plane of As₂, and leaves it partly filled, with As)", "WP₂ ends, before relaxing and in one cell of its face, in P, W at 0.4 Å, WP₂ at 1.1 Å, P at 1.4 Å"], "other_endings": [], "bonding": "shortest distance across 2.29 Å (P–As, the film's atom first); contacts within 1.17 times their covalent radii and 0.7 Å of both atoms' shortest: P–As 1.4 per nm² at 2.29 Å, W–As 4.3 per nm² at 2.53–2.94 Å, P–Ba 4.3 per nm² at 3.30–3.66 Å, W–Ba 1.4 per nm² at 3.51–3.61 Å", "structure": {"cell_A": [[6.846, 10.067, 0.0], [-6.91, 10.067, 0.0], [0.0, 0.0, 53.76]], "symbols": "As As As Ba As As As As Ba As As As As Ba As As As As As As Ba As As As As Ba As As As As Ba As As As As As As Ba As As As As Ba As As As As Ba As As As As As As Ba As As As As Ba As As As As Ba As As As As As As Ba As As As As Ba As As As As Ba As As As As As As Ba As As As As Ba As As As As Ba As As As As As As Ba As As As As Ba As As As As Ba As As As As As As Ba As As As As Ba As As As As Ba As As As P W P P W P P W P P W P P W P P W P P W P P W P P W P P W P P W P P W P P W P P W P P W P P W P P W P P W P P W P P W P P W P P W P P W P P W P P W P P W P P W P P W P P W P P W P P W P P W P P W P P W P P W P P W P P W P P W P P W P P W P", "substrate_atoms": 136, "positions_from_the_learned_potential_A": [[1.08, 8.62, 6.61], [2.75, 7.13, 7.55], [1.45, 5.11, 7.98], [-5.12, 10.94, 8.76], [-0.65, 18.46, 8.23], [-0.39, 16.18, 9.15], [2.9, 8.13, 9.8], [-0.83, 11.96, 10.5], [-3.44, 15.11, 10.63], [0.6, 8.01, 10.45], [-3.05, 11.84, 11.34], [0.4, 3.76, 11.63], [0.67, 1.39, 12.48], [4.74, 8.78, 12.66], [-1.23, 14.84, 13.08], [-2.63, 12.88, 13.52], [2.55, 6.35, 13.56], [-0.91, 11.39, 14.33], [0.82, 7.85, 14.37], [2.22, 9.81, 14.81], [1.32, 3.75, 15.23], [4.09, 6.43, 15.41], [3.8, 8.79, 16.29], [0.43, 6.8, 16.55], [-2.73, 13.23, 17.32], [0.0, 0.0, 17.37], [2.67, 6.9, 17.41], [-0.49, 13.33, 18.18], [-3.86, 11.34, 18.44], [-4.16, 13.71, 19.32], [-1.38, 16.39, 19.5], [-2.29, 10.33, 19.92], [-0.89, 12.29, 20.36], [0.84, 8.75, 20.4], [-2.61, 13.78, 21.17], [2.57, 7.25, 21.22], [1.17, 5.29, 21.65], [-4.81, 11.35, 22.07], [-0.73, 18.74, 22.25], [-0.44, 16.38, 23.13], [2.96, 8.3, 23.39], [-0.79, 11.94, 24.16], [3.42, 5.03, 24.21], [0.73, 8.2, 24.26], [-3.03, 11.83, 25.02], [0.37, 3.76, 25.28], [0.67, 1.39, 26.16], [4.74, 8.78, 26.34], [-1.23, 14.84, 26.76], [-2.63, 12.88, 27.2], [2.55, 6.35, 27.24], [-0.91, 11.39, 28.01], [0.82, 7.85, 28.06], [2.22, 9.81, 28.49], [1.21, 3.88, 28.94], [4.07, 6.36, 29.11], [3.82, 8.74, 29.94], [0.44, 6.89, 30.32], [-2.91, 12.95, 30.75], [6.72, 10.09, 30.79], [2.7, 6.88, 31.12], [-0.65, 13.47, 31.61], [-3.98, 11.1, 32.04], [-4.59, 13.45, 32.53], [-0.78, 16.6, 33.48], [-2.2, 10.23, 33.58], [-1.38, 12.54, 33.66], [-3.04, 14.32, 34.21], [-5.8, 8.62, 6.61], [-4.13, 7.13, 7.55], [1.42, 15.18, 7.98], [1.76, 10.94, 8.76], [-0.61, 8.39, 8.23], [-0.36, 6.11, 9.15], [-3.97, 8.13, 9.8], [-0.8, 1.9, 10.5], [-3.41, 5.04, 10.63], [0.57, 18.08, 10.45], [3.83, 11.84, 11.34], [0.37, 13.83, 11.63], [0.63, 11.46, 12.48], [-2.14, 8.78, 12.66], [-1.2, 4.77, 13.08], [4.25, 12.88, 13.52], [-4.33, 6.35, 13.56], [-0.87, 1.32, 14.33], [0.79, 17.92, 14.37], [-4.66, 9.81, 14.81], [1.29, 13.82, 15.23], [-2.79, 6.43, 15.41], [-3.08, 8.79, 16.29], [0.4, 16.87, 16.55], [4.15, 13.23, 17.32], [-0.03, 10.07, 17.37], [-4.21, 6.9, 17.41], [-0.46, 3.27, 18.18], [3.02, 11.34, 18.44], [2.72, 13.71, 19.32], [-1.35, 6.32, 19.5], [4.59, 10.33, 19.92], [-0.86, 2.22, 20.36], [0.81, 18.82, 20.4], [4.27, 13.78, 21.17], [-4.31, 7.25, 21.22], [1.14, 15.36, 21.65], [2.07, 11.35, 22.07], [-0.7, 8.67, 22.25], [-0.41, 6.31, 23.13], [-3.91, 8.3, 23.39], [-0.76, 1.87, 24.16], [3.39, 15.1, 24.21], [0.69, 18.26, 24.26], [3.85, 11.83, 25.02], [0.34, 13.82, 25.28], [0.64, 11.46, 26.16], [-2.14, 8.78, 26.34], [-1.2, 4.77, 26.76], [4.25, 12.88, 27.2], [-4.33, 6.35, 27.24], [-0.87, 1.32, 28.01], [0.79, 17.92, 28.06], [-4.66, 9.81, 28.49], [1.33, 13.81, 28.86], [-2.77, 6.4, 29.07], [-3.05, 8.76, 29.93], [0.45, 16.88, 30.26], [3.69, 12.07, 30.83], [-0.13, 10.17, 30.87], [-4.14, 6.87, 31.1], [-1.42, 3.12, 32.07], [2.6, 10.95, 32.65], [2.1, 12.77, 34.35], [-1.22, 6.54, 33.46], [4.61, 9.71, 33.41], [-0.36, 1.38, 33.65], [-2.45, 3.64, 34.28], [0.94, 14.64, 47.15], [-1.21, 13.48, 46.83], [5.2, 8.99, 46.94], [0.39, 16.76, 46.9], [-2.02, 16.73, 46.17], [-3.22, 14.55, 46.0], [-0.49, 13.54, 44.64], [0.66, 17.51, 44.47], [2.11, 15.46, 44.41], [-1.01, 15.62, 44.21], [3.48, 5.54, 43.64], [5.64, 8.39, 43.28], [1.46, 17.53, 42.1], [-0.78, 16.44, 41.88], [0.65, 14.39, 41.84], [-2.48, 14.55, 41.64], [-3.16, 6.98, 41.07], [4.18, 7.31, 40.68], [-0.02, 16.43, 39.51], [-2.27, 15.35, 39.28], [-0.85, 13.29, 39.28], [-0.52, 18.49, 39.03], [2.2, 15.99, 38.51], [0.96, 13.79, 38.2], [-1.47, 15.4, 36.87], [-0.28, 19.26, 36.79], [1.19, 17.24, 36.34], [4.94, 7.44, 36.4], [0.82, 14.78, 36.1], [-3.69, 7.72, 35.35], [-2.48, 9.61, 47.15], [-4.63, 8.45, 46.83], [1.78, 3.96, 46.94], [-3.03, 11.73, 46.9], [-5.44, 11.69, 46.17], [0.21, 19.58, 46.0], [-3.92, 8.51, 44.64], [-2.77, 12.48, 44.47], [-1.32, 10.43, 44.41], [-4.43, 10.58, 44.21], [0.05, 0.51, 43.64], [2.22, 3.35, 43.28], [-1.96, 12.5, 42.1], [-4.2, 11.4, 41.88], [-2.77, 9.36, 41.84], [-5.9, 9.51, 41.64], [0.26, 12.01, 41.07], [0.76, 2.28, 40.69], [-3.44, 11.4, 39.51], [-5.68, 10.33, 39.29], [-4.28, 8.26, 39.26], [-3.95, 13.45, 39.03], [-1.19, 10.94, 38.51], [-2.46, 8.77, 38.21], [-4.92, 10.35, 36.76], [-3.77, 14.26, 36.7], [-2.32, 12.19, 36.64], [1.47, 2.41, 36.39], [-2.63, 9.8, 36.05], [-0.42, 12.79, 35.72], [-0.74, 2.06, 47.15], [3.96, 10.97, 46.83], [-3.38, 6.47, 46.94], [-1.29, 4.18, 46.9], [3.15, 14.21, 46.17], [1.95, 12.03, 46.0], [4.67, 11.02, 44.64], [-1.02, 4.93, 44.47], [0.43, 2.88, 44.41], [4.16, 13.1, 44.21], [1.73, 13.09, 43.64], [-2.95, 5.87, 43.28], [-0.22, 4.95, 42.1], [-2.46, 3.85, 41.88], [-1.03, 1.81, 41.84], [2.69, 12.03, 41.64], [2.01, 4.46, 41.07], [2.44, 14.87, 40.7], [-1.68, 3.86, 39.53], [2.91, 12.84, 39.32], [4.33, 10.77, 39.25], [-2.21, 5.91, 39.06], [0.54, 3.39, 38.47], [-0.72, 1.21, 38.14], [3.72, 12.95, 37.02], [-2.01, 6.76, 36.85], [-0.49, 4.75, 36.55], [3.22, 15.02, 36.45], [-0.94, 2.32, 35.99], [1.35, 5.32, 35.38], [2.68, 7.09, 47.15], [0.54, 5.93, 46.83], [0.04, 11.51, 46.94], [2.13, 9.21, 46.9], [-0.28, 9.18, 46.17], [-1.47, 6.99, 46.0], [1.25, 5.99, 44.64], [2.4, 9.96, 44.47], [3.85, 7.91, 44.41], [0.73, 8.06, 44.21], [-1.69, 8.06, 43.64], [0.48, 10.91, 43.28], [3.21, 9.98, 42.1], [0.96, 8.89, 41.88], [2.39, 6.84, 41.84], [-0.73, 7.0, 41.64], [5.43, 9.5, 41.07], [-0.99, 9.83, 40.71], [1.74, 8.88, 39.51], [-0.5, 7.82, 39.32], [0.89, 5.74, 39.27], [1.24, 10.94, 39.06], [3.96, 8.43, 38.48], [2.68, 6.21, 38.14], [0.24, 7.86, 36.81], [1.48, 11.79, 36.75], [2.86, 9.68, 36.49], [-0.21, 9.99, 36.43], [2.49, 7.27, 36.11], [4.79, 10.25, 35.63]], "relaxed_positions_A": [[1.08, 8.62, 6.61], [2.75, 7.13, 7.55], [1.45, 5.11, 7.98], [-5.12, 10.94, 8.76], [-0.65, 18.46, 8.23], [-0.39, 16.18, 9.15], [2.9, 8.13, 9.8], [-0.83, 11.96, 10.5], [-3.44, 15.11, 10.63], [0.6, 8.01, 10.45], [-3.05, 11.84, 11.34], [0.4, 3.76, 11.63], [0.67, 1.39, 12.48], [4.74, 8.78, 12.66], [-1.23, 14.84, 13.08], [-2.63, 12.88, 13.52], [2.55, 6.35, 13.56], [-0.91, 11.39, 14.33], [0.82, 7.85, 14.37], [2.22, 9.81, 14.81], [1.32, 3.75, 15.23], [4.09, 6.43, 15.41], [3.8, 8.79, 16.29], [0.43, 6.8, 16.55], [-2.73, 13.23, 17.32], [0.0, 0.0, 17.37], [2.67, 6.9, 17.41], [-0.49, 13.33, 18.18], [-3.86, 11.34, 18.44], [-4.16, 13.71, 19.32], [-1.38, 16.39, 19.5], [-2.29, 10.33, 19.92], [-0.89, 12.29, 20.36], [0.84, 8.75, 20.4], [-2.61, 13.78, 21.17], [2.57, 7.25, 21.22], [1.17, 5.29, 21.65], [-4.81, 11.35, 22.07], [-0.73, 18.74, 22.25], [-0.44, 16.38, 23.13], [2.96, 8.3, 23.39], [-0.79, 11.94, 24.16], [3.42, 5.03, 24.21], [0.73, 8.2, 24.26], [-3.03, 11.83, 25.02], [0.37, 3.76, 25.28], [0.67, 1.39, 26.16], [4.74, 8.78, 26.34], [-1.23, 14.84, 26.76], [-2.63, 12.88, 27.2], [2.55, 6.35, 27.24], [-0.91, 11.39, 28.01], [0.82, 7.85, 28.06], [2.22, 9.81, 28.49], [1.2, 3.89, 29.01], [4.06, 6.37, 29.11], [3.79, 8.75, 29.97], [0.42, 6.9, 30.31], [-2.92, 13.01, 30.74], [6.75, 10.07, 30.83], [2.68, 6.89, 31.13], [-0.68, 13.54, 31.62], [-4.02, 11.19, 32.05], [-4.59, 13.51, 32.56], [-0.86, 16.63, 33.46], [-2.27, 10.23, 33.6], [-1.36, 12.54, 33.67], [-3.02, 14.33, 34.25], [-5.8, 8.62, 6.61], [-4.13, 7.13, 7.55], [1.42, 15.18, 7.98], [1.76, 10.94, 8.76], [-0.61, 8.39, 8.23], [-0.36, 6.11, 9.15], [-3.97, 8.13, 9.8], [-0.8, 1.9, 10.5], [-3.41, 5.04, 10.63], [0.57, 18.08, 10.45], [3.83, 11.84, 11.34], [0.37, 13.83, 11.63], [0.63, 11.46, 12.48], [-2.14, 8.78, 12.66], [-1.2, 4.77, 13.08], [4.25, 12.88, 13.52], [-4.33, 6.35, 13.56], [-0.87, 1.32, 14.33], [0.79, 17.92, 14.37], [-4.66, 9.81, 14.81], [1.29, 13.82, 15.23], [-2.79, 6.43, 15.41], [-3.08, 8.79, 16.29], [0.4, 16.87, 16.55], [4.15, 13.23, 17.32], [-0.03, 10.07, 17.37], [-4.21, 6.9, 17.41], [-0.46, 3.27, 18.18], [3.02, 11.34, 18.44], [2.72, 13.71, 19.32], [-1.35, 6.32, 19.5], [4.59, 10.33, 19.92], [-0.86, 2.22, 20.36], [0.81, 18.82, 20.4], [4.27, 13.78, 21.17], [-4.31, 7.25, 21.22], [1.14, 15.36, 21.65], [2.07, 11.35, 22.07], [-0.7, 8.67, 22.25], [-0.41, 6.31, 23.13], [-3.91, 8.3, 23.39], [-0.76, 1.87, 24.16], [3.39, 15.1, 24.21], [0.69, 18.26, 24.26], [3.85, 11.83, 25.02], [0.34, 13.82, 25.28], [0.64, 11.46, 26.16], [-2.14, 8.78, 26.34], [-1.2, 4.77, 26.76], [4.25, 12.88, 27.2], [-4.33, 6.35, 27.24], [-0.87, 1.32, 28.01], [0.79, 17.92, 28.06], [-4.66, 9.81, 28.49], [1.35, 13.8, 28.89], [-2.77, 6.4, 29.07], [-3.08, 8.75, 29.96], [0.43, 16.87, 30.25], [3.75, 12.06, 30.82], [-0.14, 10.2, 30.92], [-4.16, 6.86, 31.1], [-1.35, 3.08, 32.07], [2.61, 11.0, 32.65], [2.15, 12.78, 34.4], [-1.17, 6.53, 33.43], [4.62, 9.72, 33.45], [-0.32, 1.32, 33.68], [-2.37, 3.65, 34.28], [0.98, 14.67, 47.19], [-1.17, 13.51, 46.87], [5.24, 9.02, 46.97], [0.43, 16.79, 46.94], [-1.98, 16.75, 46.21], [-3.18, 14.57, 46.04], [-0.46, 13.57, 44.67], [0.69, 17.54, 44.5], [2.14, 15.49, 44.45], [-0.97, 15.64, 44.25], [3.51, 5.57, 43.68], [5.68, 8.41, 43.31], [1.5, 17.56, 42.14], [-0.74, 16.46, 41.91], [0.69, 14.42, 41.87], [-2.44, 14.57, 41.68], [-3.12, 7.01, 41.1], [4.21, 7.34, 40.71], [0.0, 16.45, 39.53], [-2.26, 15.38, 39.32], [-0.83, 13.32, 39.29], [-0.51, 18.52, 39.04], [2.24, 16.0, 38.52], [0.96, 13.8, 38.17], [-1.45, 15.41, 36.85], [-0.31, 19.26, 36.79], [1.12, 17.24, 36.33], [4.93, 7.43, 36.43], [0.79, 14.77, 36.08], [-3.71, 7.7, 35.35], [-2.45, 9.64, 47.19], [-4.59, 8.48, 46.87], [1.82, 3.98, 46.97], [-3.0, 11.75, 46.94], [-5.4, 11.72, 46.21], [0.25, 19.6, 46.04], [-3.88, 8.53, 44.67], [-2.73, 12.5, 44.5], [-1.28, 10.46, 44.45], [-4.39, 10.61, 44.25], [0.09, 0.53, 43.68], [2.26, 3.38, 43.31], [-1.92, 12.52, 42.14], [-4.17, 11.43, 41.91], [-2.74, 9.38, 41.87], [-5.86, 9.54, 41.68], [0.3, 12.04, 41.1], [0.79, 2.3, 40.71], [-3.42, 11.42, 39.53], [-5.67, 10.36, 39.32], [-4.28, 8.28, 39.28], [-3.93, 13.48, 39.06], [-1.17, 10.94, 38.53], [-2.45, 8.78, 38.23], [-4.9, 10.37, 36.79], [-3.78, 14.25, 36.73], [-2.35, 12.18, 36.65], [1.48, 2.4, 36.38], [-2.63, 9.74, 36.05], [-0.45, 12.78, 35.75], [-0.7, 2.09, 47.19], [4.0, 10.99, 46.87], [-3.35, 6.5, 46.97], [-1.25, 4.2, 46.94], [3.19, 14.24, 46.21], [1.99, 12.05, 46.04], [4.71, 11.05, 44.67], [-0.98, 4.95, 44.5], [0.47, 2.91, 44.45], [4.2, 13.12, 44.25], [1.77, 13.12, 43.68], [-2.91, 5.9, 43.31], [-0.18, 4.97, 42.14], [-2.42, 3.88, 41.91], [-0.99, 1.83, 41.87], [2.73, 12.06, 41.68], [2.05, 4.49, 41.1], [2.47, 14.9, 40.72], [-1.66, 3.87, 39.55], [2.92, 12.87, 39.34], [4.34, 10.8, 39.28], [-2.18, 5.93, 39.08], [0.57, 3.4, 38.48], [-0.72, 1.21, 38.15], [3.73, 12.94, 37.02], [-2.05, 6.78, 36.82], [-0.54, 4.76, 36.56], [3.19, 15.03, 36.45], [-0.94, 2.29, 36.02], [1.33, 5.3, 35.47], [2.72, 7.12, 47.19], [0.58, 5.96, 46.87], [0.08, 11.53, 46.97], [2.17, 9.24, 46.94], [-0.24, 9.2, 46.21], [-1.43, 7.02, 46.04], [1.29, 6.02, 44.67], [2.44, 9.99, 44.5], [3.89, 7.94, 44.45], [0.77, 8.09, 44.25], [-1.65, 8.08, 43.68], [0.51, 10.93, 43.31], [3.24, 10.01, 42.14], [1.0, 8.91, 41.91], [2.43, 6.87, 41.87], [-0.7, 7.02, 41.68], [5.47, 9.52, 41.1], [-0.95, 9.85, 40.74], [1.76, 8.9, 39.54], [-0.5, 7.84, 39.34], [0.91, 5.75, 39.28], [1.25, 10.96, 39.08], [3.98, 8.43, 38.52], [2.68, 6.23, 38.15], [0.27, 7.86, 36.82], [1.46, 11.78, 36.76], [2.82, 9.66, 36.51], [-0.22, 9.96, 36.46], [2.49, 7.24, 36.1], [4.75, 10.26, 35.67]], "largest_force_eV_per_A": 0.058}, "notes_on_the_results": {"warnings": ["Ba₃As₁₄'s bare levels, and so the dipole, are those of its partly filled plane, and may be far from a real surface's. So may the line-up, where the crystals hardly bond.", "The joined cell has rearranged, moving an atom of As in Ba₃As₁₄ by 1.8 Å, and another search could end elsewhere."]}, "run_times": ["structure search with the learned potential PET-MAD and D3 (256 atoms): 795 s on 16 vCPUs (AMD EPYC).", "r²SCAN+rVV10 potentials and edges of a bulk crystal in our DFT code (34 atoms): 16 s on 16 vCPUs (AMD EPYC).", "HSE06 band edges of a bulk crystal in our DFT code (34 atoms): 66 s on 60 vCPUs (Intel Xeon).", "r²SCAN+rVV10 relaxation of a slab in our DFT code, 3 runs (120 to 256 atoms): 140 to 1,514 s each on 16 vCPUs (AMD EPYC, Intel Xeon).", "r²SCAN+rVV10 single point of a slab in our DFT code (256 atoms): 1,224 s on 60 vCPUs (Intel Xeon).", "r²SCAN+rVV10 single point of a slab in our DFT code, 2 runs (120 to 136 atoms): 241 to 593 s each on 16 vCPUs (Intel Xeon)."]}